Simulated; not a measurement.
{"solid": "B6C", "about": "A crystal that was tested as a rival to conductors in their atomic layer deposition. It may be unstable, or no solid at these temperatures. It was relaxed from a database's structure, with no shaking. No other forms were searched, so this needn't be the lowest or the usual one.", "method": "Plane-wave PAW DFT, with no Hubbard U or spin–orbit coupling. rev-vdW-DF2 made the structures, and the other functionals are single points on those. Each energy had a search for lower electronic states, and is extrapolated to no smearing. optB88-vdW is close kin to rev-vdW-DF2, so their agreement shows little, and RPBE has no dispersion, which leaves layered and molecular crystals strained or unbound. Every functional's thermal terms come from rev-vdW-DF2's harmonic phonons (by phonopy), at a fixed volume, with no electronic, magnetic or configurational entropy. Melting, sublimation and other changes of phase are ignored.", "lab_check": "This sort of solid hasn't been checked against measurements here.", "formation_in_eV_an_atom": {"from": "α-boron and graphite", "static_energy": {"rev-vdW-DF2": -0.037, "r²SCAN+rVV10": -0.043, "optB88-vdW": -0.059, "RPBE": -0.034}, "agreement_on_that": "The methods agree on the sign, and range over 0.02 eV an atom, or 58% of their mean.", "enthalpy_at_298_K": {"rev-vdW-DF2": -0.04, "r²SCAN+rVV10": -0.047, "optB88-vdW": -0.063, "RPBE": -0.037}, "free_energy_at_200_°C": {"rev-vdW-DF2": -0.042, "r²SCAN+rVV10": -0.048, "optB88-vdW": -0.064, "RPBE": -0.039}, "free_energy_at_300_°C": {"rev-vdW-DF2": -0.042, "r²SCAN+rVV10": -0.048, "optB88-vdW": -0.064, "RPBE": -0.039}, "free_energy_at_400_°C": {"rev-vdW-DF2": -0.043, "r²SCAN+rVV10": -0.049, "optB88-vdW": -0.065, "RPBE": -0.039}}, "in_rev-vdW-DF2": {"space_group": "Cmcm (63)", "volume_in_Å³_an_atom": 7.74, "shortest_distances_in_Å": {"B–B": 1.693, "B–C": 1.541, "C–C": 3.175}, "structure": {"cell": {"a_Å": 5.181, "b_Å": 5.181, "c_Å": 8.923, "alpha": 90.0, "beta": 90.0, "gamma": 115.275}, "fractional_positions": "B 0.3545 0.9920 0.2500; B 0.6455 0.0080 0.7500; B 0.9920 0.3545 0.7500; B 0.0080 0.6455 0.2500; B 0.4495 0.5505 0.0809; B 0.5505 0.4495 0.5809; B 0.5505 0.4495 0.9191; B 0.4495 0.5505 0.4191; B 0.6122 0.9088 0.1503; B 0.3878 0.0912 0.6503; B 0.9088 0.6122 0.8497; B 0.0912 0.3878 0.3497; B 0.3878 0.0912 0.8497; B 0.6122 0.9088 0.3497; B 0.0912 0.3878 0.1503; B 0.9088 0.6122 0.6503; B 0.6817 0.6491 0.2500; B 0.3183 0.3509 0.7500; B 0.6491 0.6817 0.7500; B 0.3509 0.3183 0.2500; B 0.2467 0.7533 0.0904; B 0.7533 0.2467 0.5904; B 0.7533 0.2467 0.9096; B 0.2467 0.7533 0.4096; C 0.8310 0.1690 0.0646; C 0.1690 0.8310 0.5646; C 0.1690 0.8310 0.9354; C 0.8310 0.1690 0.4354"}, "phonons": {"atoms_in_the_supercell": 84, "highest_in_cm⁻¹_with_no_LO–TO_splitting": 1195, "zero_point_energy_in_eV_an_atom": 0.131, "entropy_at_298_K_in_J/K_a_mole_of_formula_units": 40.7}}, "run_times": ["rev-vdW-DF2 relaxation of a crystal (28 atoms): 10 s on 16 vCPUs (AMD EPYC).", "rev-vdW-DF2 single point, with a search for lower electronic states (28 atoms): 16 s on 16 vCPUs (AMD EPYC).", "r²SCAN+rVV10 single point, with a search for lower electronic states (28 atoms): 18 s on 16 vCPUs (AMD EPYC).", "optB88-vdW single point, with a search for lower electronic states (28 atoms): 14 s on 16 vCPUs (AMD EPYC).", "RPBE single point, with a search for lower electronic states (28 atoms): 18 s on 16 vCPUs (AMD EPYC).", "rev-vdW-DF2 forces for phonopy's finite displacements, in the DFT code (84 atoms): 171 s on 16 vCPUs (AMD EPYC)."]}